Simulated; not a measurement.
{"formula": "Gd5O4(TeO3)2I3", "space_group": "C2/m", "property": "Bader charges", "method": {"name": "r²SCAN, with Bader's analysis of the density", "program": "our DFT code", "known_error": "In our tests on over 100 crystals, our DFT code's and VASP's mean charges of an element differed by 0.01 e in the median, and by about 0.3 e at most, in perchlorates, where our DFT code's match a calculation with all the electrons."}, "notes": ["Sites are numbered by element in the order of the structure's list, and are given only where an element's atoms differ by 0.05 e or more.", "A Bader charge is not an oxidation state: in a salt it's usually smaller, and in an alloy it also counts how the atoms share the space.", "Our own script averages the atoms' charges, and gives any maximum of the density on a bond between two like atoms of a non-metal or metalloid to those atoms.", "The values leave out spin–orbit coupling.", "The remaining notes are on the crystal's structure and ground state.", "The gap in r²SCAN is typically 20 to 30% too narrow, by our tests.", "With spin–orbit coupling a gap in r²SCAN is usually too narrow, so it needn't be nearer the real one than the gap without.", "r²SCAN can choose the wrong magnetic order, or give one to a crystal that really has none."], "caution": "The crystal's structure or ground state is in some doubt; see the notes after the results.", "values": {"mean_charges_e": {"Gd": 2.16, "Te": 2.28, "I": -0.67, "O": -1.34}, "charges_of_unlike_sites_e": {"Gd1": 2.22, "Gd2": 2.15, "Gd3": 2.14, "O1": -1.3, "O2": -1.32, "O3": -1.37}, "mean_basin_volumes_Å3": {"Gd": 15.2, "Te": 19.5, "I": 43.4, "O": 14.0}}, "structure": {"cell": {"a": 12.627, "b": 5.599, "c": 10.915, "beta": 93.04}, "sites": [["Gd", "2a", 0, 0, 0], ["Gd", "4i", 0.2938, 0, 0.0921], ["Gd", "4i", 0.3905, 0, 0.7938], ["Te", "4i", 0.0781, 0, 0.7021], ["I", "2d", 0, 0.5, 0.5], ["I", "4i", 0.1897, 0, 0.3624], ["O", "4i", 0.2154, 0, 0.7693], ["O", "8j", 0.0404, 0.2442, 0.8137], ["O", "8j", 0.1471, 0.2506, 0.0515]], "relaxed_in": "r²SCAN", "starting_structure": "a guess, made by putting other elements into another crystal's structure, and relaxing or resizing it with learned potentials"}, "ground_state": {"method": "r²SCAN", "program": "our DFT code", "energy_above_hull_meV_per_atom": 0, "magnetic_order": "antiferromagnetic", "kind_of_order_is_decided_in_this_method": false}, "notes_on_the_results": {"notes": ["The remaining notes are on the crystal's structure and ground state.", "The magnetic order is undecided, since the lowest states are too close to rank with confidence.", "The ground state's band edges weren't searched for again with spin–orbit coupling, so its gap with that may be too wide."]}, "run_times": {"this_property": ["Our DFT code, r²SCAN single point with Bader charges (40 atoms, 60 k-points, spin-polarised): 4.0 min on 16 vCPUs (Intel Xeon)."]}}